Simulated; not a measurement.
{"formula": "CmSiS3", "space_group": "P2_1/c", "property": "effective masses", "method": {"name": "r²SCAN without spin–orbit coupling or phonons, as the bare bands' conductivity masses, averaged over each edge's carriers at 300 K", "program": "The DFT code and BoltzTraP2 26.3.1", "known_error": "We have no test on magnets or on bands as narrow as its electrons', whose masses depend strongly on the functional, and whose real carriers often hop as small polarons."}, "notes": ["A carrier's mass is the harmonic mean over directions.", "The distance to the next band is the least at one k-point, among the states within 0.1 eV of the edge.", "A density-of-states mass is that of one band with both spins which would hold as many carriers.", "The moments are held in their order, which a real crystal may have lost at 300 K. Another order, even of nearly the same energy, can halve or double a heavy mass.", "In reality an actinide's 5f bands are much changed by spin–orbit coupling and by correlation, which are left out, so the figures for any edge that is made of them are only a rough guide.", "Coordinates of k are in the reciprocal axes of the conventional cell.", "The remaining notes are on the crystal's structure and ground state.", "Nearly all the compounds of Cm from which the hull is built are copies of like elements' compounds, so a missing competing phase is likelier than usual.", "The gap in r²SCAN is typically 20 to 30% too narrow, by our tests.", "With spin–orbit coupling a gap in r²SCAN is usually too narrow, so it needn't be nearer the real one than the gap without.", "r²SCAN can choose the wrong magnetic order, or give one to a crystal that really has none."], "caution": "Some of these results are doubtful; see the notes after them.", "structure": {"cell": {"a": 6.568, "b": 7.37, "c": 10.994, "beta": 123.88}, "sites": [["Cm", "4e", 0.2124, 0.1262, 0.253], ["Si", "4e", 0.147, 0.6045, 0.0677], ["S", "4e", 0.0665, 0.1802, 0.9282], ["S", "4e", 0.2871, 0.6868, 0.9434], ["S", "4e", 0.4124, 0.0175, 0.7689]], "relaxed_in": "r²SCAN", "starting_structure": "a guess, made by putting other elements into another crystal's structure, with its cell estimated from like compounds, by learned potentials and a fit to DFT's volumes"}, "values": {"electron_mass_mₑ": 26, "electron_masses_by_direction_mₑ": {"at 24° from the normal to the bc plane": 22, "along b": 28, "at 3° from [10−1]": 31}, "electron_density_of_states_mass_mₑ": 12, "effective_density_of_conduction_states_at_300_K_per_cm3": 1.1e+21, "conduction_bottom_at": "zone-boundary point k = (0.5, 0, 0)", "distance_to_the_next_conduction_band_of_its_spin_eV": 0.0, "distance_to_the_conduction_bottom_of_the_other_spin_eV": 0.41, "hole_mass_mₑ": 1.2, "hole_masses_by_direction_mₑ": {"at 23° from the normal to the bc plane": 0.72, "at 2° from [10−1]": 1.6, "along b": 2.5}, "hole_density_of_states_mass_mₑ": 0.88, "effective_density_of_valence_states_at_300_K_per_cm3": 2.1e+19, "valence_top_at": "Γ", "distance_to_the_next_valence_band_of_its_spin_eV": 0.26, "distance_to_the_valence_top_of_the_other_spin_eV": 0.1}, "ground_state": {"method": "r²SCAN", "program": "dft", "energy_above_hull_meV_per_atom": 20, "magnetic_order": "ferromagnetic", "kind_of_order_is_decided_in_this_method": false}, "notes_on_the_results": {"notes": ["HSE06 puts the conduction bottom at zone-boundary point k = (0.5, 0, −0.5), so the electrons' masses may differ from these.", "The remaining notes are on the crystal's structure and ground state.", "The magnetic order is undecided, since the lowest states are too close to rank with confidence.", "The gap depends on the order: in r²SCAN and on the same k-points, another state, with opposed spins and no net moment, has a gap that is 0.12 eV wider."]}, "run_times": {"this_property": ["r²SCAN single point with band energies, 5 runs (20 atoms, 96 k-points, spin-polarised): from 81 s (bands at 40 k-points) to 4.0 min (bands at 320 k-points) on 16 vCPUs (Intel Xeon), summing to 13 min.", "BoltzTraP2, band interpolation and Boltzmann transport (20 atoms, 34 bands, 490 irreducible k-points): 10 s on 4 vCPUs (AMD EPYC).", "Together these used 3.6 vCPU-hours."]}}